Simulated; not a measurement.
{"film": "amorphous In–Ga–Zn oxide (In:Ga:Zn = 1:1:4)", "defect": "one F in place of an O", "series": "F atoms in place of O in amorphous In–Ga–Zn oxide (In:Ga:Zn = 1:1:4), from site to site", "method": "Plane-wave PAW DFT in our DFT code, at the one k-point (¼, ¼, ¼) and at the film's own fixed lattice. r²SCAN found the structures, with the middle of a smooth cutoff at 330 eV in the searches and then at 540 eV. HSE06, DD-PBE0 and HISS are single points at those structures, at 510 eV. DD-PBE0 has 1/ε∞ = 0.272 of exact exchange, by the film's calculated ε∞, and HISS is a double range-separated hybrid. An even number of electrons was relaxed without spin, and then tested for a lower magnetic state in r²SCAN, but not in the hybrids. \"HSE06, relaxed\" is no single point, but has each structure converged again in HSE06. At each charge DFT relaxed starting structures about the site. Where a first round of those gave a form of the wanted sort, with an even number of electrons, a learned potential proposed more. The lowest form of that sort was taken, which needn't be the lowest in the cell. Where hops were searched, it then settled, step by step, into any lower minimum that it reaches with its charge kept, either over less than 0.2 eV or, if that minimum is no hop away, by a way no higher than its lowest hop. The film wasn't annealed about it. At +1 it's the ion F⁻ at the chosen O's site, or within 2.5 Å of it. At −1, r²SCAN searched for a form that traps two further electrons on metals, of which one lies within 4.2 Å of that site or of the ion. Where there is none, or the level (+1/−1) lies over the conduction edge, it's a shallow donor as far as this search shows, and any such trap is at most metastable. Its starts had the ion at or beside its site, so that form and level are for an ion that has had no time to diffuse away. Parting into a neutral vacancy and a distant ion is often lower, and is estimated apart, where both were calculated. That adds the vacancy's formation energy to that of the added ion that is its cell's lowest in r²SCAN, with no interaction or barrier. Charge 0 wasn't searched, since all three traps of one electron that we tested gave it to the band in a larger cell. A hop moves the defect by over 1.5 Å, or changes which anions are bonded to each other. It keeps its charge all the way, and in r²SCAN has a barrier back of at least 0.15 eV. Ways on which the charge leaves for a band weren't aimed at, and don't count. A move of under 2.5 Å counts only if the ion both loses a metal and gains one. Changing places with an O was hardly searched. A hop may only cross the void that it's in, and leaving that can take several times as much, so the lowest doesn't show how mobile it is. Its hops were aimed at places between the film's atoms. Most leave its own site vacant, though an O may move in. Those by way of a second vacancy, which may be far lower, weren't searched. A hop's barrier is r²SCAN's highest saddle over the start, with no zero-point energy or correction for images. Where it has several, those within 0.1 eV of that one were tested too, and some lower ones, as where its prefactor is large. Its rate adds the waiting time over any of them that lengthens the wait by a quarter or more in some method. An untested one may still be the slowest. A rate is along that one way, and counts no time in any minimum but the start. A hop's end may fall further. A single hop may be undone, so these aren't the activation energies of diffusion. Climbing-image nudged elastic bands (NEBs) ran towards the likeliest neighbouring minima. A saddle was sought at each hump, and any that converged was relaxed down both sides, until saddles, or NEBs with no hump, joined the two ends, or a few rounds had run. The lowest hops found are given, with each sort of end in turn. Rates are from harmonic transition-state theory with quantum modes and no thermal expansion, times Skodje and Truhlar's tunnelling factor for a parabolic barrier. A prefactor is one saddle's rate divided by exp(−barrier/kT), so it includes the zero-point energy, which the barrier leaves out. Every method's rate has r²SCAN's prefactor, in which any other mode within 15 cm⁻¹ of zero counts as 15. The modes are the whole cell's, at the lower cutoff. Structures and charges are r²SCAN's. A way that was still unjoined after a few rounds of NEBs was dropped, unless those put it under every joined hop, in which case more were run. In, Ga and Zn count as bonded to O, F or N within 2.65, 2.35 and 2.5 Å, and to Cl within 0.35 more. Two anions are bonded within 2.1 Å, or 2.3 with Cl. A metal's count of O leaves out an added O₂. Its bond to O is broken or made if it passes that length by 0.15 Å on both sides.", "film's_making": "The film is modelled by 6 cubic, periodic and stoichiometric cells of 156 atoms, with no surface and no hydrogen of their own. A learned potential cooled each from a melt, at 10 K/ps from 1,900 to 700 K, at no pressure. 2 more of this film's cells were dropped for beginning to crystallise. r²SCAN relaxed the cells to zero pressure, though a cube keeps a shear stress of about 1 GPa, and aged them: it put a vacancy (neutral, and +2) or a proton at each O, or a hydride beside each metal atom, relaxed, undid that and relaxed again, and kept any form that was over 0.04 eV lower with no O–O or metal–metal bond. A wider search can still find lower ones. A sputtered or ALD film isn't made so, and its structure may differ.", "known_errors": "At 14 sites of seven such defects in two compositions, r²SCAN's search was repeated with about twice the starts and paths. Two, of F and Cl in an O's place, found lower starts and hadn't ended. Of the others' 14 lowest barriers, eight stayed within 0.05 eV, and six fell, by 3 to 23%, so a lower hop is often missed. Converged again in cells four times as large, in r²SCAN at the lower cutoff, 13 barriers moved by 0.06 eV (root mean square; 4% of their mean), and one of them by about 20%. Another, which moves 26 atoms, didn't converge there. At the same structures, 94 r²SCAN barriers, none of them O₂'s, differed in VASP by 0.05 eV (root mean square; 4% of their mean), and the oxide ion's by 9%. Against the RPA at the same structures, 131 barriers of F, Cl, N₂ and the oxide ion differed by 8% in r²SCAN, 4% in HSE06, 5% in DD-PBE0 and 14% in HISS (root mean squares, over their mean of 1.3 eV). These defects' prefactors weren't tested, and nor was the harmonic approximation.", "lab_check": "We know of no measured barrier or rate that is surely this defect's, so these values are unchecked.", "cell": {"atoms": "In12 Ga12 Zn48 O84", "side_Å": 12.51, "film's_density_g/cm³": 5.7}, "site": "cell 6, site 118 (In2Zn2), an O that was chosen at random, apart from its cell's others", "charges": [{"charge": "+1", "start": {"it_is": "a fluoride ion", "its_anions": [{"atom": "F", "its_metals_(and_how_many_O_each_has)": "Zn at 2.04 Å (4 O), Zn at 2.09 Å (3 O), In at 2.22 Å (5 O)", "Bader_charge_e": -0.8}]}, "search": "18 relaxations at neighbouring places, 17 NEBs and 13 saddles, some of which may be the same", "hops": [{"hop": "F moves to another place", "its_move_Å": 4.05, "its_metals": {"kept": "Zn", "lost": "InZn", "gained": "In"}, "from_its_site_at_the_start_and_the_end_Å": [0.4, 3.9], "an_O_ends_within_1_Å_of_where_it_was": false, "saddles_on_the_way": 1, "film's_change": {"furthest_move": "F by 4.05 Å", "move_over_0.5_Å": "1 F, 1 Zn and 1 Ga", "bonds_broken": "1 In–O", "bonds_made": "1 Ga–O and 1 Zn–O"}, "saddle": {"its_unstable_mode_moves_most": "F", "its_anions": [{"atom": "F", "its_metals_(and_how_many_O_each_has)": "Zn at 2.00 Å (3 O), Zn at 2.41 Å (4 O)", "Bader_charge_e": -0.8}], "atoms_within_3.5_Å_of_the_moving_F_xyz": "F 0.00 0.00 0.00; Zn -1.25 1.51 -0.43; Zn 1.68 1.46 -0.90; O 0.30 2.37 0.44; O 0.05 -2.06 -1.63; In 1.18 1.27 2.17; O -2.40 0.00 -1.53; Zn 0.89 -2.77 -0.09; O 2.78 1.05 0.68; Ga -1.69 -1.68 -2.05; O 2.56 0.00 -2.20; O -0.65 1.03 3.16; In 0.96 -0.95 -3.14; O 1.74 -0.69 2.91", "imaginary_wavenumber_cm⁻¹": 117}, "end": {"it_is": "a fluoride ion", "its_anions": [{"atom": "F", "its_metals_(and_how_many_O_each_has)": "Zn at 2.05 Å (3 O), In at 2.37 Å (5 O)", "Bader_charge_e": -0.8}]}, "end_over_the_start_eV": {"r²SCAN": 1.14, "HSE06": 1.15, "DD-PBE0": 1.16, "HISS": 1.22, "HSE06, relaxed": 1.14}, "barrier_eV": {"r²SCAN": 1.59, "HSE06": 1.57, "DD-PBE0": 1.58, "HISS": 1.64, "HSE06, relaxed": 1.56}, "barrier's_range_across_methods": {"eV": 0.08, "percent_of_their_mean": 5}, "zero-point_change_eV": -0.02, "rates": {"100 °C": {"prefactor_THz": 45.0, "log10_of_the_rate_per_second": {"r²SCAN": -7.8, "HSE06": -7.5, "DD-PBE0": -7.7, "HISS": -8.5, "HSE06, relaxed": -7.4}, "range_in_decades": 1.1}, "250 °C": {"prefactor_THz": 44.0, "log10_of_the_rate_per_second": {"r²SCAN": -1.7, "HSE06": -1.5, "DD-PBE0": -1.6, "HISS": -2.2, "HSE06, relaxed": -1.4}, "range_in_decades": 0.8}, "400 °C": {"prefactor_THz": 44.0, "log10_of_the_rate_per_second": {"r²SCAN": 1.7, "HSE06": 1.9, "DD-PBE0": 1.8, "HISS": 1.4, "HSE06, relaxed": 2.0}, "range_in_decades": 0.6}}}], "barriers_of_the_other_hops_that_were_found,_in_r²SCAN_at_the_lower_cutoff_eV": [2.11, 2.3, 2.68]}], "note_on_the_runs": "A run of rough relaxations has up to four, with the time of all and the steps of the longest.", "run_times": ["rough r²SCAN relaxations of a search, in our DFT code, 5 runs (156 atoms): 475 to 893 s each on 4 vCPUs (AMD EPYC, AMD EPYC 9755).", "rough r²SCAN bands, with their saddles and descents, in our DFT code, 17 runs (156 atoms): 214 to 4,481 s each on 4 vCPUs (AMD EPYC, AMD EPYC 9755, Intel Xeon).", "r²SCAN saddle search and single point, in our DFT code (156 atoms): 336 s on 8 vCPUs (AMD EPYC 9755).", "single points in HSE06, DD-PBE0, HISS, with the search for lower states, in our DFT code, 2 runs (156 atoms): 39 to 45 s each on one H100.", "HSE06 saddle search and single point, in our DFT code (156 atoms): 38 s on one H100.", "r²SCAN relaxation and single point, in our DFT code (156 atoms): 227 s on 8 vCPUs (AMD EPYC 9755).", "HSE06 relaxation and single point, in our DFT code (156 atoms): 21 s on one H100.", "the whole cell's rough r²SCAN force constants, by finite differences, in our DFT code, 2 runs (156 atoms): 179 to 273 s each on one H100."]}